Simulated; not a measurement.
{"formula": "LaPd2Sn3", "space_group": "Pbcm", "property": "plasma frequency and Fermi velocity", "method": {"name": "r²SCAN", "program": "The DFT code and BoltzTraP2 26.3.1", "known_error": "In our tests on 28 metals, its plasma frequencies missed the measured ones by 13% in the median and were mostly too high, most of all in the magnets Fe and FeSn, at 1.7 and 2.6 times the measured."}, "notes": ["BoltzTraP2 interpolated the bands from 1210 irreducible k-points. The sums over the Fermi surface are at 300 K, without spin–orbit coupling. The plasma frequency is Drude's, unscreened. All electrons are taken to have one mean free path λ, which isn't calculated. Correlations that make electrons heavier are left out."], "values": {"plasma_frequency_eV": 3.36, "rms_fermi_velocity_1e5_m_per_s": 5.31, "resistivity_times_mean_free_path_1e-16_ohm_m2": 24.5, "lowest_plasma_frequency_eV": 2.35, "highest_plasma_frequency_eV": 3.8, "resistivity_times_mean_free_path_along_best_axis_1e-16_ohm_m2": 19.8, "resistivity_times_mean_free_path_along_worst_axis_1e-16_ohm_m2": 45.7}, "structure": {"cell": {"a": 13.91, "b": 6.324, "c": 6.258}, "sites": [["La", "4d", 0.2005, 0.012, 0.25], ["Pd", "4c", 0.4092, 0.25, 0], ["Pd", "4d", 0.1141, 0.5107, 0.25], ["Sn", "4c", 0.0026, 0.25, 0], ["Sn", "4d", 0.3048, 0.5122, 0.25], ["Sn", "4d", 0.4388, 0.8937, 0.25]], "relaxed_in": "r²SCAN", "starting_structure": "a guess, made by putting other elements into another crystal's structure, and relaxing or resizing it with learned potentials"}, "ground_state": {"method": "r²SCAN", "program": "dft", "energy_above_hull_meV_per_atom": 7, "magnetic_order": "none"}, "notes_on_the_results": {"notes": ["The plasma frequency is 3.80 eV along c, 3.74 along b and 2.35 along a, with a root mean square of 3.36. On their own k-mesh, these sums have 0.35 states per eV and atom at the Fermi level.", "The resistivity times λ is 19.8 × 10⁻¹⁶ Ω m² along c, 20.0 along b and 45.7 along a, with a harmonic mean of 24.5."]}, "run_times": {"this_property": ["r²SCAN single point with band energies, 10 runs (24 atoms, 100 k-points): from 37 s (bands at 36 k-points) to 4.1 min (bands at 605 k-points) on 16 vCPUs (Intel Xeon), summing to 24 min.", "BoltzTraP2, band interpolation and Boltzmann transport, 5 runs (24 atoms): from 3 s (12 bands, 36 irreducible k-points) to 9 s (12 bands, 1,210 irreducible k-points) on 4 vCPUs (AMD EPYC), summing to 25 s.", "Together these used 6.4 vCPU-hours."]}}